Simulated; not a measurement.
{"formula": "AgAlS2", "space_group": "Pna2_1", "property": "infrared spectrum", "method": {"name": "r²SCAN, from the harmonic vibrations at Γ and the Born charges", "program": "dft", "known_error": "In our tests of r²SCAN on 200 measured infrared and Raman lines of 41 crystals, half of the frequencies were within 1.6% and nine in ten within 7%, soft ones worst, but no intensity was compared with a measurement."}, "notes": ["By symmetry, the optical modes are 12A2, seen in Raman spectra alone; and 11A1 + 11B1 + 11B2, seen in both Raman and infrared spectra.", "Only a few kinds of bond are examined in naming a mode's motion, so it may also stretch others.", "The lines are at their harmonic, transverse frequencies. Stability away from Γ wasn't calculated. Intensities are areas, averaged over directions and for a mole of the formula as it's written. A relative one has the largest as 100, and is null where symmetry forbids the line. Brackets give the direction of the field that is absorbed. Only the main shares of the kinetic energy are given.", "The remaining notes are on the crystal's structure and ground state.", "r²SCAN puts Cu's and Ag's filled d levels too high, so such a compound's gap is typically 0.6 to 1.1 eV too narrow, and can close."], "caution": "Some of these results are doubtful; see the notes after them.", "structure": {"cell": {"a": 6.596, "b": 8.007, "c": 6.456}, "sites": [["Ag", "4a", 0.0853, 0.1262, 0], ["Al", "4a", 0.0702, 0.6255, 0.008], ["S", "4a", 0.0564, 0.6054, 0.6584], ["S", "4a", 0.1012, 0.1437, 0.6075]], "relaxed_in": "r²SCAN", "starting_structure": "a guess, made by putting other elements into another crystal's structure, and relaxing or resizing it with learned potentials"}, "values": {"infrared_active_lines": 33, "strongest_line_cm-1": 444, "its_intensity_km_per_mol": 398, "total_intensity_km_per_mol": 1470, "highest_polar_longitudinal_frequency_cm-1": 496, "lines": [{"frequency_cm-1": 36, "symmetry": "A2", "relative_intensity": null, "raman_active": true, "kinetic_energy": "Ag 87%"}, {"frequency_cm-1": 39, "symmetry": "A1 (∥ c)", "relative_intensity": 0, "raman_active": true, "kinetic_energy": "Ag 84%"}, {"frequency_cm-1": 40, "symmetry": "B1 (∥ a)", "relative_intensity": 0, "raman_active": true, "kinetic_energy": "Ag 82%"}, {"frequency_cm-1": 44, "symmetry": "A1 (∥ c)", "relative_intensity": 0, "raman_active": true, "kinetic_energy": "Ag 89%"}, {"frequency_cm-1": 49, "symmetry": "B2 (∥ b)", "relative_intensity": 0, "raman_active": true, "kinetic_energy": "Ag 89%"}, {"frequency_cm-1": 57, "symmetry": "A2", "relative_intensity": null, "raman_active": true, "kinetic_energy": "Ag 86%"}, {"frequency_cm-1": 62, "symmetry": "A2", "relative_intensity": null, "raman_active": true, "kinetic_energy": "Ag 91%"}, {"frequency_cm-1": 63, "symmetry": "B1 (∥ a)", "relative_intensity": 0, "raman_active": true, "kinetic_energy": "Ag 86%"}, {"frequency_cm-1": 64, "symmetry": "B2 (∥ b)", "relative_intensity": 0, "raman_active": true, "kinetic_energy": "Ag 93%"}, {"frequency_cm-1": 90, "symmetry": "B1 (∥ a)", "relative_intensity": 0, "raman_active": true, "kinetic_energy": "Ag 44%, S 30%, Al 26%"}, {"frequency_cm-1": 107, "symmetry": "B2 (∥ b)", "relative_intensity": 2, "raman_active": true, "kinetic_energy": "Ag 44%, S 32%, Al 23%"}, {"frequency_cm-1": 110, "symmetry": "A1 (∥ c)", "relative_intensity": 1, "raman_active": true, "kinetic_energy": "Ag 36%, S 33%, Al 31%"}, {"frequency_cm-1": 129, "symmetry": "A1 (∥ c)", "relative_intensity": 0, "raman_active": true, "kinetic_energy": "S 47%, Al 41%"}, {"frequency_cm-1": 138, "symmetry": "A2", "relative_intensity": null, "raman_active": true, "kinetic_energy": "S 49%, Al 47%"}, {"frequency_cm-1": 162, "symmetry": "A2", "relative_intensity": null, "raman_active": true, "kinetic_energy": "S 57%, Al 29%"}, {"frequency_cm-1": 163, "symmetry": "B1 (∥ a)", "relative_intensity": 0, "raman_active": true, "kinetic_energy": "S 56%, Al 30%"}, {"frequency_cm-1": 194, "symmetry": "B2 (∥ b)", "relative_intensity": 3, "raman_active": true, "kinetic_energy": "S 74%, Al 20%"}, {"frequency_cm-1": 197, "symmetry": "A1 (∥ c)", "relative_intensity": 0, "raman_active": true, "kinetic_energy": "S 86%"}, {"frequency_cm-1": 202, "symmetry": "A2", "relative_intensity": null, "raman_active": true, "kinetic_energy": "S 92%"}, {"frequency_cm-1": 209, "symmetry": "B1 (∥ a)", "relative_intensity": 10, "raman_active": true, "kinetic_energy": "S 77%, Al 16%"}, {"frequency_cm-1": 209, "symmetry": "A1 (∥ c)", "relative_intensity": 0, "raman_active": true, "kinetic_energy": "S 67%, Al 22%"}, {"frequency_cm-1": 213, "symmetry": "B1 (∥ a)", "relative_intensity": 2, "raman_active": true, "kinetic_energy": "S 78%"}, {"frequency_cm-1": 229, "symmetry": "B2 (∥ b)", "relative_intensity": 4, "raman_active": true, "kinetic_energy": "S 66%, Al 31%"}, {"frequency_cm-1": 233, "symmetry": "B2 (∥ b)", "relative_intensity": 0, "raman_active": true, "kinetic_energy": "S 89%"}, {"frequency_cm-1": 234, "symmetry": "A1 (∥ c)", "relative_intensity": 16, "raman_active": true, "kinetic_energy": "S 78%, Al 16%"}, {"frequency_cm-1": 236, "symmetry": "A2", "relative_intensity": null, "raman_active": true, "kinetic_energy": "S 91%"}, {"frequency_cm-1": 241, "symmetry": "B1 (∥ a)", "relative_intensity": 8, "raman_active": true, "kinetic_energy": "S 86%"}, {"frequency_cm-1": 241, "symmetry": "A2", "relative_intensity": null, "raman_active": true, "kinetic_energy": "S 66%, Al 31%"}, {"frequency_cm-1": 246, "symmetry": "B2 (∥ b)", "relative_intensity": 0, "raman_active": true, "kinetic_energy": "S 80%"}, {"frequency_cm-1": 288, "symmetry": "A1 (∥ c)", "relative_intensity": 0, "raman_active": true, "kinetic_energy": "S 99%"}, {"frequency_cm-1": 308, "symmetry": "A2", "relative_intensity": null, "raman_active": true, "kinetic_energy": "S 85%"}, {"frequency_cm-1": 332, "symmetry": "B1 (∥ a)", "relative_intensity": 4, "raman_active": true, "kinetic_energy": "S 86%"}, {"frequency_cm-1": 379, "symmetry": "B2 (∥ b)", "relative_intensity": 0, "raman_active": true, "kinetic_energy": "S 96%", "motion": "stretches Al–S"}, {"frequency_cm-1": 412, "symmetry": "B2 (∥ b)", "relative_intensity": 2, "raman_active": true, "kinetic_energy": "Al 68%, S 32%", "motion": "stretches Al–S"}, {"frequency_cm-1": 413, "symmetry": "A1 (∥ c)", "relative_intensity": 51, "raman_active": true, "kinetic_energy": "Al 72%, S 28%", "motion": "stretches Al–S"}, {"frequency_cm-1": 423, "symmetry": "B2 (∥ b)", "relative_intensity": 7, "raman_active": true, "kinetic_energy": "Al 61%, S 39%", "motion": "stretches Al–S"}, {"frequency_cm-1": 431, "symmetry": "A2", "relative_intensity": null, "raman_active": true, "kinetic_energy": "Al 66%, S 34%", "motion": "stretches Al–S"}, {"frequency_cm-1": 433, "symmetry": "B1 (∥ a)", "relative_intensity": 2, "raman_active": true, "kinetic_energy": "Al 67%, S 33%", "motion": "stretches Al–S"}, {"frequency_cm-1": 436, "symmetry": "A1 (∥ c)", "relative_intensity": 7, "raman_active": true, "kinetic_energy": "S 52%, Al 48%", "motion": "stretches Al–S"}, {"frequency_cm-1": 438, "symmetry": "B1 (∥ a)", "relative_intensity": 84, "raman_active": true, "kinetic_energy": "S 53%, Al 47%", "motion": "stretches Al–S"}, {"frequency_cm-1": 444, "symmetry": "B2 (∥ b)", "relative_intensity": 100, "raman_active": true, "kinetic_energy": "Al 55%, S 45%", "motion": "stretches Al–S"}, {"frequency_cm-1": 447, "symmetry": "A2", "relative_intensity": null, "raman_active": true, "kinetic_energy": "S 53%, Al 47%", "motion": "stretches Al–S"}, {"frequency_cm-1": 450, "symmetry": "A1 (∥ c)", "relative_intensity": 56, "raman_active": true, "kinetic_energy": "S 54%, Al 46%", "motion": "stretches Al–S"}, {"frequency_cm-1": 452, "symmetry": "A2", "relative_intensity": null, "raman_active": true, "kinetic_energy": "Al 56%, S 44%", "motion": "stretches Al–S"}, {"frequency_cm-1": 462, "symmetry": "B1 (∥ a)", "relative_intensity": 9, "raman_active": true, "kinetic_energy": "Al 55%, S 44%", "motion": "stretches Al–S"}]}, "ground_state": {"method": "r²SCAN", "program": "dft", "energy_above_hull_meV_per_atom": 0, "magnetic_order": "none"}, "notes_on_the_results": {"notes": ["The second strongest line, at 438 cm⁻¹, is 84% as strong as the strongest, so a small error could make them change places.", "The Born charges, as means over directions and each element's atoms, are 1.00 for Ag, 2.67 for Al and −1.83 for S. A line's dipole needn't follow from the mean Born charges, since their principal values run from −2.67 to −1.22 for S."]}, "run_times": {"this_property": ["r²SCAN DFPT Γ-point phonons, permittivity and Born charges with their ground state (16 atoms, 48 k-points, further k-points of its own for the field's response): 67 s on 16 vCPUs (AMD EPYC)."]}}